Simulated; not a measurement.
{"material": "Fm-3m Rb₂O(111) on Amm2 BaTiO₃(100)", "family": "junctions of semiconductors and insulators", "design": {"substrate": "BaTiO3 Amm2", "film": "Rb2O", "fit": 1}, "method": "One abrupt interface between two stoichiometric slabs in vacuum, at 0 K, with the film strained to the substrate. Indices are on the axes of each space group's standard setting. Each crystal was relaxed beforehand in r²SCAN+rVV10 in VASP. The learned potential PET-MAD ranked its faces and endings, and with D3 chose the arrangement, and but for magnetic metals and some other magnets set the film's thinning and inner displacements and each slab's far face, which DFT holds as they are. r²SCAN+rVV10 in our DFT code (PAW, 480 eV, dipole correction) relaxed up to 6 Å on each side of the interface, and the same atoms of each slab alone, for up to three pairs of endings. The values are those of the pair with the highest work of separation less the cost of its two cuts, which is the potential's less what the bare slabs gain in DFT. Band edges are those of the unstrained bulk crystals in HSE06, plus any spin–orbit shift from r²SCAN in VASP, lined up by the atoms' potentials in each slab's middle, and followed to the interface along any field there.", "check_against_measurements": {"summary": "The valence offsets were compared with published measurements on 103 pairs, whatever face was measured, and the conduction offsets on 40, many of them derived from measured gaps. They were 0.91 and 0.93 eV off (root mean square). Half of the valence offsets were within 0.38 eV, but 19 missed by over 1 eV, and the worst by 3.9 eV. Sorted afterwards, those with a face that is said to be made neutral by a partly filled plane, or with a warning of a field, did no better than predicting no change, and those with a gap of over 6 eV were about 1.2 eV off. The work and the dipole are unchecked. About a fifth of the library was added after this comparison: most of its magnets, ordered alloys and semimetals, every crystal of over 24 atoms, and those with Pr, Nd or a noble gas.", "properties": {"valence offset": {"bar": "missed, with a mean error in a change of 0.92 eV, against a bar of 0.35 and 1.76 for predicting no change", "least_change_taken_as_resolved": "0.95 eV"}, "conduction offset": {"bar": "missed, with a mean error in a change of 0.70 eV, against a bar of 0.35 and 1.42 for predicting no change", "least_change_taken_as_resolved": "0.95 eV"}}}, "known_limit": "Our DFT code often warns that a k-mesh, which is shifted off Γ, lacks the crystal's symmetry. For 107 bulk crystals with that warning, the HSE06 gaps were within 0.1 eV of VASP's. Its effect on the slabs is untested.", "warnings": ["Nothing tests how far the two crystals would react in time, or whether this interface could be grown. Other faces, endings or oxygen contents can give very different values."], "caution": "Some of these results are doubtful; see the notes after them.", "substrate": {"formula": "BaTiO3", "space_group": "Amm2", "lattice_lengths_A": [3.972, 5.668, 5.683], "face": "(100)", "cells_in_the_ending": 1, "outer_planes_before_relaxing": "TiO₂, BaO at 2.0 Å", "on_the_relaxed_bare_face": "each element's outermost atom lies at a depth of 0.0 Å for O, 0.1 Å for Ti and 1.9 Å for Ba", "hse06_gap_eV": 3.52, "r2scan_rvv10_gap_without_spin_orbit_coupling_eV": 2.44, "spin_orbit_coupling_included": true, "bare_ionisation_energy_eV": 7.51, "bare_electron_affinity_eV": 3.99}, "film": {"formula": "Rb2O", "space_group": "Fm-3m", "lattice_lengths_A": [6.706, 6.706, 6.706], "face": "(111)", "cells_in_the_ending": 1, "outer_planes_before_relaxing": "Rb, O at 1.0 Å, Rb at 1.9 Å", "on_the_relaxed_bare_face": "each element's outermost atom lies at a depth of 0.0 Å for Rb and 1.1 Å for O", "note": "The lattice lengths are the unstrained crystal's, and the bare levels the strained film's.", "hse06_gap_eV": 2.75, "r2scan_rvv10_gap_without_spin_orbit_coupling_eV": 1.77, "spin_orbit_coupling_included": true, "bare_ionisation_energy_eV": 2.34, "bare_electron_affinity_eV": -0.4}, "fit": "5 cells of Rb₂O(111) on 6 of BaTiO₃(100), with [1-21] along [011], in 96.6 Å² and 225 atoms; the film is strained by +1.6% and −2.3% in the plane and +0.7% along its normal", "values": {"valence_offset_eV": 2.02, "conduction_offset_eV": 1.25, "work_of_separation_J_per_m2": 1.66, "shortest_distance_across_A": 1.72, "interface_dipole_eV": -3.14, "alignment": "staggered (type II), with the lower conduction edge in BaTiO₃ and the higher valence edge in Rb₂O"}, "standard_errors": {}, "definitions": {"valence_offset_eV": "The film's valence edge less the substrate's.", "conduction_offset_eV": "The film's conduction edge less the substrate's.", "work_of_separation_J_per_m2": "The energy to part the interface into two relaxed slabs, with the film still strained.", "shortest_distance_across_A": "The shortest distance between an atom of the substrate and one of the film.", "interface_dipole_eV": "How far joining raises the film's levels against the substrate's, from where a common vacuum level puts them."}, "search": ["the learned potential PET-MAD, with D3's dispersion, relaxed 32 placings of 2 pairs of endings, and has a work of separation of 0.82 J/m² for this one", "BaTiO₃ ends, before relaxing and in one cell of its face, in TiO₂, BaO at 2.0 Å", "Rb₂O ends, before relaxing and in one cell of its face, in Rb, O at 1.0 Å, Rb at 1.9 Å"], "other_endings": ["in the same DFT with BaTiO₃ ending in BaO, TiO₂ at 2.0 Å, which ranks 1.27 J/m² behind: valence offset +1.12 eV, conduction offset +0.35 eV, dipole −0.45 eV and work of separation 0.40 J/m², with a bare ionisation energy of 3.91 eV for BaTiO₃ and Rb–O nearest across (its joined cell's furthest atom, of Rb, moved 0.35 Å; less sure, for states deep in a bare slab's gap)"], "bonding": "shortest distance across 1.72 Å (O–Ti, the film's atom first); contacts within 1.17 times their covalent radii and 0.7 Å of both atoms' shortest: O–Ti 2.1 per nm² at 1.72 Å, Rb–O 24.8 per nm² at 2.78–3.12 Å, Rb–Ti 1.0 per nm² at 3.49 Å", "structure": {"cell_A": [[-8.027, 0.0, 0.0], [3.982, -12.04, 0.0], [0.0, 0.0, 51.84]], "symbols": "Ba O Ti O O Ba O Ti O O Ba O Ti O O Ba O Ti O O Ba O Ti O O Ba O Ti O O Ba O Ti O O Ba O Ti O O Ba O Ti O O Ba O Ti O O Ba O Ti O O Ba O Ti O O Ba O Ti O O Ba O Ti O O Ba O Ti O O Ba O Ti O O Ba O Ti O O Ba O Ti O O Ba O Ti O O Ba O Ti O O Ba O Ti O O Ba O Ti O O Ba O Ti O O Ba O Ti O O Ba O Ti O O Ba O Ti O O Ba O Ti O O Ba O Ti O O Ba O Ti O O Ba O Ti O O Rb O Rb Rb O Rb Rb O Rb Rb O Rb Rb O Rb Rb O Rb Rb O Rb Rb O Rb Rb O Rb Rb O Rb Rb O Rb Rb O Rb Rb O Rb Rb O Rb Rb O Rb Rb O Rb Rb O Rb Rb O Rb Rb O Rb Rb O Rb Rb O Rb Rb O Rb Rb O Rb Rb O Rb Rb O Rb", "substrate_atoms": 150, "positions_from_the_learned_potential_A": [[-4.03, -8.03, 6.78], [-1.97, -5.96, 6.73], [-2.05, -6.05, 8.63], [-1.99, -7.96, 8.64], [-3.96, -5.98, 8.64], [-4.03, -8.02, 10.68], [-1.97, -5.96, 10.67], [-2.06, -6.06, 12.64], [-1.98, -7.95, 12.64], [-3.95, -5.97, 12.64], [-4.03, -8.02, 14.62], [-1.97, -5.97, 14.62], [-2.06, -6.06, 16.61], [-1.98, -7.95, 16.61], [-3.95, -5.97, 16.61], [-4.03, -8.02, 18.6], [-1.97, -5.97, 18.6], [-2.06, -6.06, 20.52], [-1.96, -7.92, 20.59], [-3.92, -5.96, 20.58], [-4.0, -8.0, 22.6], [-1.98, -5.96, 22.64], [-2.08, -6.08, 24.51], [-1.94, -7.89, 24.64], [-3.91, -5.92, 24.65], [-4.02, -4.02, 6.78], [-1.96, -1.95, 6.73], [-2.04, -2.04, 8.63], [-1.98, -3.95, 8.64], [-3.95, -1.97, 8.64], [-4.02, -4.01, 10.68], [-1.96, -1.95, 10.67], [-2.05, -2.05, 12.64], [-1.97, -3.93, 12.64], [-3.94, -1.96, 12.64], [-4.02, -4.01, 14.62], [-1.96, -1.95, 14.62], [-2.05, -2.05, 16.61], [-1.97, -3.93, 16.61], [-3.94, -1.96, 16.61], [-4.02, -4.01, 18.6], [-1.96, -1.95, 18.6], [-2.05, -2.04, 20.52], [-1.95, -3.91, 20.6], [-3.91, -1.95, 20.59], [-3.98, -4.0, 22.6], [-1.97, -1.93, 22.61], [-2.07, -2.03, 24.46], [-1.94, -3.83, 24.65], [-3.91, -1.89, 24.65], [-4.01, -0.0, 6.78], [2.04, -9.98, 6.73], [1.95, -10.07, 8.63], [2.02, -11.97, 8.64], [0.04, -9.99, 8.64], [-0.03, -12.04, 10.68], [2.03, -9.98, 10.67], [1.94, -10.07, 12.64], [2.02, -11.96, 12.64], [0.06, -9.98, 12.64], [-0.03, -12.03, 14.62], [2.04, -9.98, 14.62], [1.94, -10.07, 16.61], [2.02, -11.96, 16.61], [0.06, -9.98, 16.61], [-0.03, -12.03, 18.6], [2.04, -9.98, 18.6], [1.93, -10.07, 20.51], [2.04, -11.94, 20.59], [0.07, -9.98, 20.59], [-0.01, -12.01, 22.61], [2.06, -9.96, 22.57], [1.94, -10.02, 24.4], [2.08, -11.85, 24.64], [0.12, -9.91, 24.56], [-0.02, -8.03, 6.78], [-5.98, -5.96, 6.73], [1.96, -6.05, 8.63], [2.03, -7.96, 8.64], [0.05, -5.98, 8.64], [-0.02, -8.02, 10.68], [-5.98, -5.96, 10.67], [1.95, -6.06, 12.64], [2.03, -7.95, 12.64], [0.07, -5.97, 12.64], [-0.02, -8.02, 14.62], [-5.98, -5.97, 14.62], [1.95, -6.06, 16.61], [2.03, -7.95, 16.61], [0.07, -5.97, 16.61], [-0.02, -8.02, 18.6], [-5.98, -5.97, 18.6], [1.94, -6.06, 20.51], [2.04, -7.93, 20.58], [0.08, -5.96, 20.59], [-0.02, -7.99, 22.62], [-5.94, -5.96, 22.56], [1.98, -6.06, 24.38], [2.12, -7.89, 24.58], [0.15, -5.93, 24.55], [-0.01, -4.02, 6.78], [-5.97, -1.95, 6.73], [-6.05, -2.04, 8.63], [-5.99, -3.95, 8.64], [0.06, -1.97, 8.64], [-0.0, -4.01, 10.68], [-5.97, -1.95, 10.67], [-6.07, -2.05, 12.64], [-5.98, -3.93, 12.64], [0.08, -1.96, 12.64], [-0.01, -4.01, 14.62], [-5.97, -1.95, 14.62], [-6.07, -2.05, 16.61], [-5.98, -3.93, 16.61], [0.08, -1.96, 16.61], [-0.01, -4.01, 18.6], [-5.97, -1.95, 18.6], [-6.07, -2.06, 20.52], [-5.97, -3.91, 20.59], [0.09, -1.95, 20.6], [-0.01, -4.0, 22.64], [-5.93, -1.94, 22.58], [-6.03, -2.09, 24.41], [-5.9, -3.9, 24.57], [0.17, -1.92, 24.57], [-8.02, -0.0, 6.78], [-1.98, -9.98, 6.73], [-2.06, -10.07, 8.63], [-2.0, -11.97, 8.64], [-3.97, -9.99, 8.64], [-4.04, -12.04, 10.68], [-1.98, -9.98, 10.67], [-2.07, -10.07, 12.64], [-1.99, -11.96, 12.64], [-3.96, -9.98, 12.64], [-4.04, -12.03, 14.62], [-1.98, -9.98, 14.62], [-2.07, -10.07, 16.61], [-1.99, -11.96, 16.61], [-3.96, -9.98, 16.61], [-4.04, -12.03, 18.6], [-1.98, -9.98, 18.6], [-2.08, -10.08, 20.51], [-1.98, -11.94, 20.59], [-3.94, -9.97, 20.58], [-4.03, -12.03, 22.62], [-1.98, -9.97, 22.59], [-2.07, -10.07, 24.43], [-1.93, -11.89, 24.62], [-3.9, -9.93, 24.62], [0.48, -10.82, 45.11], [-0.91, -8.4, 43.92], [1.79, -8.4, 42.97], [-0.94, -8.41, 41.0], [1.72, -8.41, 40.01], [0.37, -10.82, 39.04], [1.72, -8.41, 37.09], [0.37, -10.82, 36.11], [-0.96, -8.41, 35.14], [0.37, -10.82, 33.19], [-0.96, -8.41, 32.21], [1.62, -8.36, 31.2], [-0.99, -8.6, 28.78], [1.76, -8.3, 28.48], [0.07, -11.53, 26.9], [-3.51, -3.59, 45.11], [-4.91, -1.18, 43.92], [-2.2, -1.18, 42.97], [-4.93, -1.19, 41.0], [-2.28, -1.19, 40.01], [-3.62, -3.6, 39.04], [-2.28, -1.19, 37.09], [-3.62, -3.6, 36.11], [-4.95, -1.19, 35.14], [-3.62, -3.6, 33.19], [-4.95, -1.19, 32.21], [-2.29, -1.24, 31.1], [-5.15, -1.37, 29.2], [-2.35, -1.13, 28.33], [-3.91, -3.87, 26.93], [-7.52, -1.18, 45.11], [3.1, -10.81, 43.92], [-2.23, -10.81, 42.97], [3.07, -10.82, 41.0], [-2.3, -10.82, 40.01], [-7.63, -1.19, 39.04], [-2.3, -10.82, 37.09], [-7.63, -1.19, 36.11], [3.05, -10.82, 35.14], [-7.63, -1.19, 33.19], [3.05, -10.82, 32.21], [-2.3, -10.8, 31.12], [2.87, -10.67, 29.27], [-2.36, -10.88, 28.37], [0.06, -0.31, 26.84], [-3.52, -8.41, 45.11], [-4.92, -6.0, 43.92], [-2.22, -6.0, 42.97], [-4.95, -6.0, 41.0], [-2.29, -6.0, 40.01], [-3.63, -8.41, 39.04], [-2.29, -6.0, 37.09], [-3.64, -8.41, 36.11], [-4.97, -6.0, 35.14], [-3.64, -8.41, 33.19], [-4.97, -6.0, 32.21], [-2.1, -5.98, 30.97], [-4.91, -6.03, 29.33], [-2.27, -6.0, 28.07], [-3.92, -8.12, 26.92], [0.5, -6.0, 45.11], [-0.9, -3.59, 43.92], [-6.22, -3.59, 42.97], [-0.93, -3.59, 41.0], [-6.3, -3.6, 40.01], [0.38, -6.0, 39.04], [-6.3, -3.6, 37.09], [0.38, -6.0, 36.11], [-0.95, -3.6, 35.14], [0.38, -6.0, 33.19], [-0.95, -3.6, 32.21], [-6.39, -3.66, 31.19], [-0.94, -3.4, 28.71], [-6.24, -3.8, 28.48], [0.41, -6.05, 27.34]], "relaxed_positions_A": [[-4.03, -8.03, 6.78], [-1.97, -5.96, 6.73], [-2.05, -6.05, 8.63], [-1.99, -7.96, 8.64], [-3.96, -5.98, 8.64], [-4.03, -8.02, 10.68], [-1.97, -5.96, 10.67], [-2.06, -6.06, 12.64], [-1.98, -7.95, 12.64], [-3.95, -5.97, 12.64], [-4.03, -8.02, 14.62], [-1.97, -5.97, 14.62], [-2.06, -6.06, 16.61], [-1.98, -7.95, 16.61], [-3.95, -5.97, 16.61], [-4.03, -8.02, 18.6], [-1.97, -5.97, 18.6], [-2.08, -6.05, 20.64], [-1.97, -7.97, 20.58], [-3.96, -5.97, 20.59], [-3.97, -7.94, 22.64], [-1.96, -5.98, 22.5], [-2.09, -6.02, 24.96], [-1.96, -8.01, 24.66], [-4.0, -5.96, 24.7], [-4.02, -4.02, 6.78], [-1.96, -1.95, 6.73], [-2.04, -2.04, 8.63], [-1.98, -3.95, 8.64], [-3.95, -1.97, 8.64], [-4.02, -4.01, 10.68], [-1.96, -1.95, 10.67], [-2.05, -2.05, 12.64], [-1.97, -3.93, 12.64], [-3.94, -1.96, 12.64], [-4.02, -4.01, 14.62], [-1.96, -1.95, 14.62], [-2.05, -2.05, 16.61], [-1.97, -3.93, 16.61], [-3.94, -1.96, 16.61], [-4.02, -4.01, 18.6], [-1.96, -1.95, 18.6], [-2.06, -2.07, 20.65], [-1.96, -3.93, 20.58], [-3.95, -1.95, 20.59], [-3.9, -4.0, 22.69], [-1.96, -1.93, 22.51], [-2.06, -2.04, 24.92], [-1.97, -3.93, 24.67], [-4.01, -1.91, 24.69], [-4.01, -0.0, 6.78], [2.04, -9.98, 6.73], [1.95, -10.07, 8.63], [2.02, -11.97, 8.64], [0.04, -9.99, 8.64], [-0.03, -12.04, 10.68], [2.03, -9.98, 10.67], [1.94, -10.07, 12.64], [2.02, -11.96, 12.64], [0.06, -9.98, 12.64], [-0.03, -12.03, 14.62], [2.04, -9.98, 14.62], [1.94, -10.07, 16.61], [2.02, -11.96, 16.61], [0.06, -9.98, 16.61], [-0.03, -12.03, 18.6], [2.04, -9.98, 18.6], [1.92, -10.07, 20.53], [2.03, -11.91, 20.59], [0.07, -9.97, 20.6], [0.02, -12.06, 22.64], [2.04, -9.94, 22.58], [1.97, -10.0, 24.38], [2.05, -11.82, 24.64], [0.11, -9.9, 24.64], [-0.02, -8.03, 6.78], [-5.98, -5.96, 6.73], [1.96, -6.05, 8.63], [2.03, -7.96, 8.64], [0.05, -5.98, 8.64], [-0.02, -8.02, 10.68], [-5.98, -5.96, 10.67], [1.95, -6.06, 12.64], [2.03, -7.95, 12.64], [0.07, -5.97, 12.64], [-0.02, -8.02, 14.62], [-5.98, -5.97, 14.62], [1.95, -6.06, 16.61], [2.03, -7.95, 16.61], [0.07, -5.97, 16.61], [-0.02, -8.02, 18.6], [-5.98, -5.97, 18.6], [1.95, -6.06, 20.53], [2.05, -7.92, 20.59], [0.1, -5.96, 20.59], [-0.06, -7.93, 22.63], [-5.97, -5.96, 22.6], [2.01, -6.02, 24.41], [2.1, -7.92, 24.66], [0.18, -5.94, 24.7], [-0.01, -4.02, 6.78], [-5.97, -1.95, 6.73], [-6.05, -2.04, 8.63], [-5.99, -3.95, 8.64], [0.06, -1.97, 8.64], [-0.0, -4.01, 10.68], [-5.97, -1.95, 10.67], [-6.07, -2.05, 12.64], [-5.98, -3.93, 12.64], [0.08, -1.96, 12.64], [-0.01, -4.01, 14.62], [-5.97, -1.95, 14.62], [-6.07, -2.05, 16.61], [-5.98, -3.93, 16.61], [0.08, -1.96, 16.61], [-0.01, -4.01, 18.6], [-5.97, -1.95, 18.6], [-6.06, -2.07, 20.53], [-5.97, -3.92, 20.6], [0.11, -1.95, 20.59], [-0.08, -4.0, 22.7], [-5.96, -1.95, 22.6], [-6.0, -2.07, 24.41], [-5.92, -3.92, 24.64], [0.19, -1.93, 24.68], [-8.02, -0.0, 6.78], [-1.98, -9.98, 6.73], [-2.06, -10.07, 8.63], [-2.0, -11.97, 8.64], [-3.97, -9.99, 8.64], [-4.04, -12.04, 10.68], [-1.98, -9.98, 10.67], [-2.07, -10.07, 12.64], [-1.99, -11.96, 12.64], [-3.96, -9.98, 12.64], [-4.04, -12.03, 14.62], [-1.98, -9.98, 14.62], [-2.07, -10.07, 16.61], [-1.99, -11.96, 16.61], [-3.96, -9.98, 16.61], [-4.04, -12.03, 18.6], [-1.98, -9.98, 18.6], [-2.09, -10.06, 20.53], [-1.98, -11.93, 20.6], [-3.94, -9.97, 20.6], [-4.06, -12.08, 22.64], [-1.97, -9.98, 22.59], [-2.06, -10.0, 24.39], [-1.93, -11.87, 24.67], [-3.93, -9.95, 24.64], [0.45, -11.07, 45.37], [-0.94, -8.66, 44.19], [1.76, -8.66, 43.23], [-0.97, -8.66, 41.26], [1.68, -8.66, 40.27], [0.34, -11.07, 39.3], [1.68, -8.66, 37.35], [0.34, -11.07, 36.37], [-0.99, -8.66, 35.4], [0.34, -11.07, 33.45], [-0.99, -8.66, 32.47], [1.7, -8.64, 31.57], [-0.92, -8.92, 29.55], [1.79, -8.71, 28.74], [-0.02, -11.79, 26.76], [-3.54, -3.85, 45.37], [-4.94, -1.43, 44.19], [-2.24, -1.43, 43.23], [-4.96, -1.44, 41.26], [-2.31, -1.44, 40.27], [-3.65, -3.85, 39.3], [-2.31, -1.44, 37.35], [-3.65, -3.85, 36.37], [-4.99, -1.44, 35.4], [-3.65, -3.85, 33.45], [-4.99, -1.44, 32.47], [-2.27, -1.61, 31.42], [-5.27, -1.45, 29.5], [-2.0, -1.87, 26.64], [-4.0, -3.95, 26.87], [-7.55, -1.44, 45.37], [3.06, -11.06, 44.19], [-2.26, -11.07, 43.23], [3.04, -11.07, 41.26], [-2.34, -11.07, 40.27], [-7.66, -1.44, 39.3], [-2.34, -11.07, 37.35], [-7.66, -1.44, 36.37], [3.02, -11.07, 35.4], [-7.66, -1.44, 33.45], [3.02, -11.07, 32.47], [-2.33, -11.09, 31.57], [3.08, -10.86, 29.54], [-2.27, -11.03, 28.7], [0.16, 0.01, 26.66], [-3.55, -8.66, 45.37], [-4.95, -6.25, 44.19], [-2.25, -6.25, 43.23], [-4.98, -6.25, 41.26], [-2.32, -6.26, 40.27], [-3.67, -8.66, 39.3], [-2.32, -6.26, 37.35], [-3.67, -8.66, 36.37], [-5.0, -6.26, 35.4], [-3.67, -8.66, 33.45], [-5.0, -6.26, 32.47], [-2.26, -6.08, 31.41], [-5.23, -6.27, 29.5], [-2.03, -6.06, 26.68], [-4.02, -8.19, 26.84], [0.47, -6.25, 45.37], [-0.93, -3.84, 44.19], [-6.25, -3.84, 43.23], [-0.96, -3.85, 41.26], [-6.33, -3.85, 40.27], [0.35, -6.26, 39.3], [-6.33, -3.85, 37.35], [0.35, -6.26, 36.37], [-0.98, -3.85, 35.4], [0.35, -6.26, 33.45], [-0.98, -3.85, 32.47], [-6.46, -3.86, 31.42], [0.02, -3.96, 26.96], [-5.95, -3.86, 28.74], [0.15, -7.92, 26.68]], "largest_force_eV_per_A": 0.021}, "notes_on_the_results": {"warnings": ["Alone, the slab of Rb₂O has states deep in its gap, as a face that isn't fully reconstructed does. Its bare levels, the dipole and the work may therefore be far from a real surface's, and so may the line-up where the crystals hardly bond.", "The joined cell has rearranged, moving an atom of Rb in Rb₂O by 2.8 Å, and another search could end elsewhere."]}, "run_times": ["structure search with the learned potential PET-MAD and D3 (225 atoms): 363 s on 16 vCPUs (Intel Xeon).", "r²SCAN+rVV10 potentials and edges of a bulk crystal in our DFT code, 2 runs (3 to 5 atoms): 9 to 17 s each on 16 vCPUs (Intel Xeon).", "HSE06 band edges of a bulk crystal in our DFT code, 2 runs (3 to 5 atoms): 5 to 19 s each on 16 vCPUs (AMD EPYC, Intel Xeon).", "r²SCAN+rVV10 relaxation of a slab in our DFT code, 5 runs (75 to 225 atoms): 50 to 2,701 s each on 16 vCPUs (Intel Xeon).", "r²SCAN+rVV10 single point of a slab in our DFT code, 5 runs (75 to 225 atoms): 53 to 641 s each on 16 vCPUs (Intel Xeon)."]}